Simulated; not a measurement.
{"formula": "RhVSe4", "space_group": "Pmn2_1", "property": "Bader charges", "method": {"name": "r²SCAN+rVV10, with Bader's analysis of the density", "program": "our DFT code", "known_error": "In our tests on over 100 crystals, our DFT code's and VASP's mean charges of an element differed by 0.01 e in the median, and by about 0.3 e at most, in perchlorates, where our DFT code's match a calculation with all the electrons."}, "notes": ["Sites are numbered by element in the order of the structure's list, and are given only where an element's atoms differ by 0.05 e or more.", "A Bader charge is not an oxidation state: in a salt it's usually smaller, and in an alloy it also counts how the atoms share the space.", "Our own script averages the atoms' charges, and gives any maximum of the density on a bond between two like atoms of a non-metal or metalloid to those atoms.", "Electrons between the atoms, as in an electride, count as an atom's unless the density has a maximum there.", "The remaining notes are on the crystal's structure and ground state.", "Without a U, r²SCAN+rVV10 can turn an insulating sulfide or selenide with moments into a metal, as r²SCAN did GaV₄S₈ in our tests, though most such metals had no gap in HSE06 either."], "caution": "The crystal's structure or ground state is in some doubt; see the notes after the results.", "values": {"mean_charges_e": {"Rh": 0.23, "V": 1.41, "Se": -0.41}, "charges_of_unlike_sites_e": {"Se1": -0.13, "Se2": -0.53, "Se3": -0.61, "Se4": -0.53, "Se5": -0.61, "Se6": -0.37, "Se7": -0.12, "Se8": -0.38}, "mean_basin_volumes_Å3": {"Rh": 14.7, "V": 9.4, "Se": 24.5}}, "structure": {"cell": {"a": 3.473, "b": 11.702, "c": 12.015}, "sites": [["Rh", "2a", 0, 0.0342, 0], ["Rh", "2a", 0, 0.2485, 0.4997], ["V", "2a", 0, 0.5479, 0.007], ["V", "2a", 0, 0.7616, 0.4956], ["Se", "2a", 0, 0.0656, 0.392], ["Se", "2a", 0, 0.1879, 0.8591], ["Se", "2a", 0, 0.3501, 0.1044], ["Se", "2a", 0, 0.4005, 0.6435], ["Se", "2a", 0, 0.5639, 0.4002], ["Se", "2a", 0, 0.6818, 0.8642], ["Se", "2a", 0, 0.8517, 0.1071], ["Se", "2a", 0, 0.8984, 0.6358]], "relaxed_in": "r²SCAN+rVV10", "starting_structure": "a guess, made by putting other elements into a known structure and scaling its cell"}, "ground_state": {"method": "r²SCAN+rVV10", "program": "our DFT code", "energy_above_hull_meV_per_atom": 25, "magnetic_order": "antiferromagnetic", "kind_of_order_is_decided_in_this_method": false}, "notes_on_the_results": {"notes": ["The remaining notes are on the crystal's structure and ground state.", "The magnetic order is undecided, since the lowest states are too close to rank with confidence. DFT often gives a metal weak moments that the real one lacks, so this one's may not be real."]}, "run_times": {"this_property": ["Our DFT code, r²SCAN+rVV10 single point with Bader charges (24 atoms, 180 k-points, spin-polarised): 22 min on 16 vCPUs (Intel Xeon)."]}}